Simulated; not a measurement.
{"formula": "FrGaGe", "space_group": "P-6m2", "property": "Bader charges", "method": {"name": "r²SCAN, with Bader's analysis of the density", "program": "our DFT code", "known_error": "In our tests on over 100 crystals, our DFT code's and VASP's mean charges of an element differed by 0.01 e in the median, and by about 0.3 e at most, in perchlorates, where our DFT code's match a calculation with all the electrons."}, "notes": ["A Bader charge is not an oxidation state: in a salt it's usually smaller, and in an alloy it also counts how the atoms share the space.", "Our own script averages the atoms' charges, and gives any maximum of the density on a bond between two like atoms of a non-metal or metalloid to those atoms.", "Electrons between the atoms, as in an electride, count as an atom's unless the density has a maximum there.", "The values leave out spin–orbit coupling.", "The remaining notes are on the crystal's structure and ground state.", "Rough estimates, from structures that learned potentials relaxed, put some other structures of this formula higher, and DFT didn't calculate them.", "Nearly all the compounds of Fr from which the hull is built are copies of like elements' compounds, so a missing competing phase is likelier than usual."], "caution": "The crystal's structure or ground state is in some doubt; see the notes after the results.", "structure": {"cell": {"a": 4.272, "c": 6.352}, "sites": [["Fr", "1a", 0, 0, 0], ["Ga", "1d", "1/3", "2/3", 0.5], ["Ge", "1f", "2/3", "1/3", 0.5]], "relaxed_in": "r²SCAN", "starting_structure": "a guess, made by putting other elements into another crystal's structure, with its cell estimated from like compounds, by learned potentials and a fit to DFT's volumes"}, "values": {"mean_charges_e": {"Fr": 0.69, "Ga": 0.07, "Ge": -0.76}, "mean_basin_volumes_Å3": {"Fr": 42.7, "Ga": 24.9, "Ge": 32.8}}, "ground_state": {"method": "r²SCAN", "program": "our DFT code", "energy_above_hull_meV_per_atom": 0, "magnetic_order": "none"}, "notes_on_the_results": {"notes": ["The remaining notes are on the crystal's structure and ground state.", "The ground state's bands, in r²SCAN, touch or overlap only slightly, and that functional can close a real gap."]}, "run_times": {"this_property": ["Our DFT code, r²SCAN single point with Bader charges (3 atoms, 2,816 k-points): 29 s on 4 vCPUs (Intel Xeon)."]}}